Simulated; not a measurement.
{"material": "I4₁22 CdAs₂(100) on F-43m ZnSe(111)A", "family": "junctions of semiconductors and insulators", "design": {"substrate": "ZnSe", "film": "CdAs2", "fit": 1}, "method": "One abrupt interface between two stoichiometric slabs in vacuum, at 0 K, with the film strained to the substrate. Indices are on the axes of each space group's standard setting. Each crystal was relaxed beforehand in r²SCAN+rVV10 in VASP. The learned potential PET-MAD ranked its faces and endings, and with D3 chose the arrangement, and but for magnetic metals and some other magnets set the film's thinning and inner displacements and each slab's far face, which DFT holds as they are. r²SCAN+rVV10 in our DFT code (PAW, 480 eV, dipole correction) relaxed up to 6 Å on each side of the interface, and the same atoms of each slab alone, for up to three pairs of endings. The values are those of the pair whose joined cell has the lowest energy in that DFT, once their unlike far faces are allowed for. The joined cells have the same atoms, and what one far face costs more than another is taken from single points of the same method, on slabs as wide as one repeat of the ending, which have those far faces, as the potential relaxed them, under the same top. Band edges are those of the unstrained bulk crystals in HSE06, plus any spin–orbit shift, lined up by the atoms' potentials in each slab's middle, and followed to the interface along any field there. The spin–orbit shifts of ZnSe and CdAs₂ are from r²SCAN in VASP.", "check_against_measurements": {"summary": "The valence offsets were compared with published measurements on 103 pairs, whatever face was measured, and the conduction offsets on 40, many of them derived from measured gaps. They were 0.91 and 0.93 eV off (root mean square). Half of the valence offsets were within 0.38 eV, but 19 missed by over 1 eV, and the worst by 3.9 eV. Sorted afterwards, those with a face that is said to be made neutral by a partly filled plane, or with a warning of a field, did no better than predicting no change, and those with a gap of over 6 eV were about 1.2 eV off. The work and the dipole are unchecked. About a fifth of the library was added after this comparison: most of its magnets, ordered alloys and semimetals, every crystal of over 24 atoms, and those with Pr, Nd or a noble gas.", "properties": {"valence offset": {"bar": "missed, with a mean error in a change of 0.92 eV, against a bar of 0.35 and 1.76 for predicting no change", "least_change_taken_as_resolved": "0.95 eV"}, "conduction offset": {"bar": "missed, with a mean error in a change of 0.70 eV, against a bar of 0.35 and 1.42 for predicting no change", "least_change_taken_as_resolved": "0.95 eV"}}}, "known_limit": "Our DFT code often warns that a k-mesh, which is shifted off Γ, lacks the crystal's symmetry. For 107 bulk crystals with that warning, the HSE06 gaps were within 0.1 eV of VASP's. Its effect on the slabs is untested.", "warnings": ["Nothing tests how far the two crystals would react in time, or whether this interface could be grown. Other faces, endings or oxygen contents can give very different values."], "caution": "Some of these results are doubtful; see the notes after them.", "substrate": {"formula": "ZnSe", "space_group": "F-43m", "lattice_lengths_A": [5.645, 5.645, 5.645], "face": "(111)A", "cells_in_the_ending": 4, "outer_planes_before_relaxing": "Zn₃, Se₄ at 0.8 Å", "on_the_relaxed_bare_face": "each element's outermost atom lies at a depth of 0.0 Å for Zn and 0.1 Å for Se", "hse06_gap_eV": 2.34, "r2scan_rvv10_gap_without_spin_orbit_coupling_eV": 1.87, "spin_orbit_coupling_included": true, "bare_ionisation_energy_eV": 5.52, "bare_electron_affinity_eV": 3.17}, "film": {"formula": "CdAs2", "space_group": "I4_122", "lattice_lengths_A": [7.997, 7.997, 4.701], "face": "(100)", "cells_in_the_ending": 1, "outer_planes_before_relaxing": "Cd, As at 0.5 Å, As₂ at 2.0 Å (the cut goes through a plane of Cd₂, and leaves it partly filled, with Cd)", "on_the_relaxed_bare_face": "each element's outermost atom lies at a depth of 0.0 Å for Cd and 0.1 Å for As", "note": "The lattice lengths are the unstrained crystal's, and the bare levels the strained film's.", "hse06_gap_eV": 0.91, "r2scan_rvv10_gap_without_spin_orbit_coupling_eV": 0.6, "spin_orbit_coupling_included": true, "bare_ionisation_energy_eV": null, "bare_electron_affinity_eV": null}, "fit": "3 cells of CdAs₂(100) on 8 of ZnSe(111)A, in 110.4 Å² and 220 atoms; the film is strained by −0.2% and −2.0% in the plane and +1.4% along its normal", "values": {"valence_offset_eV": 1.03, "conduction_offset_eV": -0.4, "work_of_separation_J_per_m2": null, "shortest_distance_across_A": 2.52, "interface_dipole_eV": null, "alignment": "straddling (type I), with the lower conduction edge in CdAs₂ and the higher valence edge in CdAs₂"}, "standard_errors": {}, "definitions": {"valence_offset_eV": "The film's valence edge less the substrate's.", "conduction_offset_eV": "The film's conduction edge less the substrate's.", "work_of_separation_J_per_m2": "The energy to part the interface into two relaxed slabs, with the film still strained.", "shortest_distance_across_A": "The shortest distance between an atom of the substrate and one of the film.", "interface_dipole_eV": "How far joining raises the film's levels against the substrate's, from where a common vacuum level puts them."}, "search": ["ZnSe(111)A is made neutral by a partly filled outer plane, and ends, before relaxing and in 4 cells of its face, in Zn₃, Se₄ at 0.8 Å", "CdAs₂ ends, before relaxing and in one cell of its face, in Cd, As at 0.5 Å, As₂ at 2.0 Å (the cut goes through a plane of Cd₂, and leaves it partly filled, with Cd)", "CdAs₂ is chiral, and the search may have laid it in either hand"], "other_endings": null, "bonding": "shortest distance across 2.52 Å (As–Zn, the film's atom first); contacts within 1.17 times their covalent radii and 0.7 Å of both atoms' shortest: As–Zn 2.7 per nm² at 2.52–2.67 Å, Cd–Se 4.5 per nm² at 2.83–3.01 Å, Cd–Zn 0.9 per nm² at 2.84 Å", "structure": {"cell_A": [[7.983, 0.0, 0.0], [0.0, 13.827, 0.0], [0.0, 0.0, 60.48]], "symbols": "Zn Se Se Se Se Zn Zn Zn Zn Se Se Se Se Zn Zn Zn Zn Se Se Se Se Zn Zn Zn Zn Se Se Se Se Zn Zn Zn Zn Se Se Se Se Zn Zn Zn Zn Se Se Se Se Zn Zn Zn Zn Se Se Se Se Zn Zn Zn Zn Se Se Se Se Zn Zn Zn Zn Se Se Se Se Zn Zn Zn Zn Se Se Se Se Zn Zn Zn Zn Se Se Se Se Zn Zn Zn Zn Se Se Se Se Zn Zn Zn Zn Se Se Se Se Zn Zn Zn Zn Se Se Se Se Zn Zn Zn Cd As As As As Cd Cd As As As As Cd Cd As As As As Cd Cd As As As As Cd Cd As As As As Cd Cd As As As As Cd Cd As As As As Cd Cd As As As As Cd Cd As As As As Cd Cd As As As As Cd Cd As As As As Cd Cd As As As As Cd Cd As As As As Cd Cd As As As As Cd Cd As As As As Cd Cd As As As As Cd Cd As As As As Cd Cd As As As As Cd", "substrate_atoms": 112, "positions_from_the_learned_potential_A": [[1.98, 8.05, 6.95], [2.01, 5.81, 7.75], [4.04, 2.28, 7.74], [6.0, 5.76, 7.61], [7.92, 2.27, 7.71], [0.15, 13.75, 8.66], [5.99, 3.61, 8.66], [3.86, 13.75, 8.67], [1.98, 3.44, 8.48], [0.0, 13.82, 11.09], [5.99, 3.46, 11.09], [3.99, 13.83, 11.09], [1.99, 3.45, 10.96], [2.0, 1.15, 11.86], [7.98, 4.61, 11.86], [5.99, 1.15, 11.86], [3.99, 4.61, 11.86], [2.0, 1.15, 14.31], [7.98, 4.61, 14.31], [5.99, 1.15, 14.31], [3.99, 4.61, 14.31], [3.99, 2.3, 15.12], [2.0, 5.76, 15.12], [0.0, 2.3, 15.12], [5.99, 5.76, 15.12], [3.99, 2.3, 17.56], [2.0, 5.76, 17.56], [0.0, 2.3, 17.56], [5.99, 5.76, 17.56], [5.99, 3.46, 18.38], [3.99, 6.91, 18.38], [2.0, 3.46, 18.38], [0.0, 6.91, 18.38], [5.99, 3.46, 20.82], [3.99, 6.91, 20.82], [2.0, 3.46, 20.82], [0.0, 6.91, 20.82], [0.0, 4.61, 21.64], [2.0, 1.15, 21.64], [3.99, 4.61, 21.64], [5.99, 1.15, 21.64], [7.98, 4.65, 24.08], [1.98, 1.17, 24.05], [4.05, 4.61, 24.1], [5.95, 1.1, 24.07], [2.03, 5.71, 24.96], [3.97, 2.31, 24.84], [6.01, 5.81, 24.97], [7.93, 2.32, 24.74], [2.27, 5.67, 27.36], [3.96, 2.3, 27.32], [5.97, 5.93, 27.59], [7.87, 2.23, 27.14], [5.98, 3.58, 27.43], [4.04, 13.76, 27.65], [1.84, 3.42, 28.03], [5.97, 1.14, 6.95], [6.0, 12.73, 7.75], [0.05, 9.2, 7.74], [2.0, 12.67, 7.61], [3.93, 9.18, 7.71], [4.14, 6.83, 8.66], [2.0, 10.53, 8.66], [7.85, 6.83, 8.67], [5.97, 10.36, 8.48], [4.0, 6.91, 11.09], [2.0, 10.37, 11.09], [7.98, 6.91, 11.09], [5.98, 10.37, 10.96], [5.99, 8.07, 11.86], [3.99, 11.52, 11.86], [2.0, 8.07, 11.86], [7.98, 11.52, 11.86], [5.99, 8.07, 14.31], [3.99, 11.52, 14.31], [2.0, 8.07, 14.31], [7.98, 11.52, 14.31], [0.0, 9.22, 15.12], [5.99, 12.67, 15.12], [3.99, 9.22, 15.12], [2.0, 12.67, 15.12], [0.0, 9.22, 17.56], [5.99, 12.67, 17.56], [3.99, 9.22, 17.56], [2.0, 12.67, 17.56], [2.0, 10.37, 18.38], [0.0, 0.0, 18.38], [5.99, 10.37, 18.38], [3.99, -0.0, 18.38], [2.0, 10.37, 20.82], [0.0, 0.0, 20.82], [5.99, 10.37, 20.82], [3.99, -0.0, 20.82], [3.99, 11.52, 21.64], [5.99, 8.07, 21.64], [0.0, 11.52, 21.64], [2.0, 8.07, 21.64], [4.0, 11.51, 24.12], [5.93, 8.08, 24.11], [7.98, 11.51, 24.08], [2.0, 8.02, 24.08], [6.01, 12.64, 24.96], [7.98, 9.18, 24.82], [1.98, 12.69, 24.83], [3.93, 9.23, 25.04], [6.08, 12.62, 27.48], [7.94, 9.24, 27.24], [1.93, 12.78, 27.28], [3.86, 9.04, 27.45], [2.02, 10.46, 27.97], [0.3, 6.91, 27.77], [5.77, 10.26, 28.13], [3.75, 3.68, 53.53], [5.52, 6.44, 53.44], [6.92, 7.83, 52.01], [3.84, 5.61, 51.83], [5.41, 4.33, 50.43], [7.36, 6.17, 49.98], [3.43, 7.32, 49.71], [1.32, 4.38, 49.36], [2.84, 5.5, 47.85], [7.8, 7.84, 47.85], [1.33, 6.67, 46.33], [3.32, 3.8, 45.8], [7.32, 4.93, 45.8], [5.32, 6.67, 45.33], [6.83, 7.8, 43.8], [3.81, 5.54, 43.79], [5.32, 4.37, 42.28], [7.31, 6.11, 41.75], [3.33, 7.24, 41.75], [1.33, 4.36, 41.28], [2.84, 5.5, 39.74], [7.8, 7.84, 39.74], [1.33, 6.67, 38.23], [3.32, 3.8, 37.7], [7.32, 4.93, 37.7], [5.32, 6.67, 37.22], [6.83, 7.8, 35.69], [3.81, 5.54, 35.69], [5.3, 4.34, 34.2], [7.41, 5.94, 33.84], [3.44, 7.15, 33.45], [1.38, 4.35, 33.0], [2.78, 5.56, 31.42], [7.75, 7.86, 32.07], [1.21, 7.06, 30.32], [7.34, 5.18, 29.93], [3.75, 12.9, 53.53], [5.52, 1.83, 53.44], [6.92, 3.22, 52.01], [3.84, 1.0, 51.83], [5.41, 13.55, 50.43], [7.36, 1.56, 49.98], [3.43, 2.71, 49.71], [1.32, 13.59, 49.36], [2.84, 0.89, 47.85], [7.8, 3.23, 47.85], [1.33, 2.06, 46.33], [3.32, 13.02, 45.8], [7.32, 0.32, 45.8], [5.32, 2.06, 45.33], [6.83, 3.19, 43.8], [3.81, 0.93, 43.79], [5.32, 13.58, 42.28], [7.31, 1.5, 41.75], [3.33, 2.63, 41.75], [1.33, 13.58, 41.28], [2.84, 0.89, 39.74], [7.8, 3.23, 39.74], [1.33, 2.06, 38.23], [3.32, 13.02, 37.7], [7.32, 0.32, 37.7], [5.32, 2.06, 37.22], [6.83, 3.19, 35.69], [3.81, 0.93, 35.69], [5.32, 13.58, 34.2], [7.39, 1.42, 33.67], [3.35, 2.58, 33.51], [1.41, 13.6, 32.91], [3.01, 0.92, 31.46], [7.79, 3.14, 31.57], [1.39, 2.04, 30.1], [0.04, 0.01, 28.97], [3.75, 8.29, 53.53], [5.52, 11.05, 53.44], [6.92, 12.44, 52.01], [3.84, 10.22, 51.83], [5.41, 8.94, 50.43], [7.36, 10.78, 49.98], [3.43, 11.93, 49.71], [1.32, 8.99, 49.36], [2.84, 10.11, 47.85], [7.8, 12.45, 47.85], [1.33, 11.28, 46.33], [3.32, 8.41, 45.8], [7.32, 9.54, 45.8], [5.32, 11.28, 45.33], [6.83, 12.41, 43.8], [3.81, 10.15, 43.79], [5.32, 8.97, 42.28], [7.31, 10.71, 41.75], [3.33, 11.85, 41.75], [1.33, 8.97, 41.28], [2.84, 10.11, 39.74], [7.8, 12.45, 39.74], [1.33, 11.28, 38.23], [3.32, 8.41, 37.7], [7.32, 9.54, 37.7], [5.32, 11.28, 37.22], [6.83, 12.41, 35.69], [3.81, 10.15, 35.69], [5.33, 8.98, 34.2], [7.36, 10.78, 33.62], [3.33, 11.86, 33.58], [1.39, 8.99, 33.51], [2.98, 9.9, 31.82], [7.93, 12.34, 31.39], [1.35, 10.69, 30.33], [6.55, 9.63, 30.49]], "relaxed_positions_A": [[1.98, 8.05, 6.95], [2.01, 5.81, 7.75], [4.04, 2.28, 7.74], [6.0, 5.76, 7.61], [7.92, 2.27, 7.71], [0.15, 13.75, 8.66], [5.99, 3.61, 8.66], [3.86, 13.75, 8.67], [1.98, 3.44, 8.48], [0.0, 13.82, 11.09], [5.99, 3.46, 11.09], [3.99, 13.83, 11.09], [1.99, 3.45, 10.96], [2.0, 1.15, 11.86], [7.98, 4.61, 11.86], [5.99, 1.15, 11.86], [3.99, 4.61, 11.86], [2.0, 1.15, 14.31], [7.98, 4.61, 14.31], [5.99, 1.15, 14.31], [3.99, 4.61, 14.31], [3.99, 2.3, 15.12], [2.0, 5.76, 15.12], [0.0, 2.3, 15.12], [5.99, 5.76, 15.12], [3.99, 2.3, 17.56], [2.0, 5.76, 17.56], [0.0, 2.3, 17.56], [5.99, 5.76, 17.56], [5.99, 3.46, 18.38], [3.99, 6.91, 18.38], [2.0, 3.46, 18.38], [0.0, 6.91, 18.38], [5.99, 3.46, 20.82], [3.99, 6.91, 20.82], [2.0, 3.46, 20.82], [0.0, 6.91, 20.82], [0.0, 4.61, 21.64], [2.0, 1.15, 21.64], [3.99, 4.61, 21.64], [5.99, 1.15, 21.64], [7.96, 4.64, 24.07], [1.97, 1.18, 24.04], [4.04, 4.6, 24.08], [5.94, 1.11, 24.06], [2.01, 5.66, 24.95], [3.96, 2.31, 24.88], [6.0, 5.79, 25.02], [7.93, 2.32, 24.78], [2.28, 5.65, 27.32], [3.95, 2.28, 27.35], [5.92, 5.9, 27.55], [7.86, 2.2, 27.18], [5.98, 3.55, 27.48], [3.99, 13.72, 27.62], [1.82, 3.41, 28.07], [5.97, 1.14, 6.95], [6.0, 12.73, 7.75], [0.05, 9.2, 7.74], [2.0, 12.67, 7.61], [3.93, 9.18, 7.71], [4.14, 6.83, 8.66], [2.0, 10.53, 8.66], [7.85, 6.83, 8.67], [5.97, 10.36, 8.48], [4.0, 6.91, 11.09], [2.0, 10.37, 11.09], [7.98, 6.91, 11.09], [5.98, 10.37, 10.96], [5.99, 8.07, 11.86], [3.99, 11.52, 11.86], [2.0, 8.07, 11.86], [7.98, 11.52, 11.86], [5.99, 8.07, 14.31], [3.99, 11.52, 14.31], [2.0, 8.07, 14.31], [7.98, 11.52, 14.31], [0.0, 9.22, 15.12], [5.99, 12.67, 15.12], [3.99, 9.22, 15.12], [2.0, 12.67, 15.12], [0.0, 9.22, 17.56], [5.99, 12.67, 17.56], [3.99, 9.22, 17.56], [2.0, 12.67, 17.56], [2.0, 10.37, 18.38], [0.0, 0.0, 18.38], [5.99, 10.37, 18.38], [3.99, 0.0, 18.38], [2.0, 10.37, 20.82], [0.0, 0.0, 20.82], [5.99, 10.37, 20.82], [3.99, 0.0, 20.82], [3.99, 11.52, 21.64], [5.99, 8.07, 21.64], [0.0, 11.52, 21.64], [2.0, 8.07, 21.64], [3.99, 11.5, 24.12], [5.9, 8.06, 24.11], [7.96, 11.5, 24.08], [1.98, 8.01, 24.09], [6.0, 12.67, 24.95], [7.96, 9.16, 24.79], [1.98, 12.69, 24.8], [3.9, 9.2, 25.05], [6.1, 12.66, 27.47], [7.93, 9.17, 27.29], [1.86, 12.8, 27.22], [3.82, 9.02, 27.49], [1.99, 10.51, 27.99], [0.25, 6.74, 27.86], [5.75, 10.3, 27.55], [3.69, 3.7, 53.59], [5.46, 6.45, 53.5], [6.86, 7.85, 52.07], [3.79, 5.63, 51.89], [5.35, 4.35, 50.49], [7.31, 6.19, 50.04], [3.37, 7.34, 49.77], [1.26, 4.39, 49.42], [2.78, 5.51, 47.91], [7.74, 7.86, 47.91], [1.27, 6.69, 46.39], [3.26, 3.82, 45.86], [7.27, 4.95, 45.86], [5.26, 6.69, 45.39], [6.77, 7.82, 43.86], [3.75, 5.55, 43.85], [5.26, 4.38, 42.34], [7.25, 6.12, 41.81], [3.28, 7.25, 41.81], [1.27, 4.38, 41.34], [2.78, 5.51, 39.81], [7.74, 7.86, 39.8], [1.27, 6.69, 38.29], [3.26, 3.82, 37.76], [7.27, 4.95, 37.76], [5.26, 6.69, 37.28], [6.77, 7.82, 35.75], [3.75, 5.55, 35.75], [5.25, 4.38, 34.24], [7.42, 5.98, 33.99], [3.37, 7.15, 33.53], [1.32, 4.39, 33.07], [2.8, 5.52, 31.49], [7.62, 7.83, 31.94], [1.27, 7.03, 30.31], [7.42, 5.12, 30.04], [3.69, 12.92, 53.59], [5.46, 1.85, 53.5], [6.86, 3.24, 52.07], [3.79, 1.02, 51.89], [5.35, 13.57, 50.49], [7.31, 1.58, 50.04], [3.37, 2.73, 49.77], [1.26, 13.61, 49.42], [2.78, 0.91, 47.91], [7.74, 3.25, 47.91], [1.27, 2.08, 46.39], [3.26, 13.04, 45.86], [7.27, 0.34, 45.86], [5.26, 2.08, 45.39], [6.77, 3.21, 43.86], [3.75, 0.94, 43.85], [5.26, 13.6, 42.34], [7.25, 1.51, 41.81], [3.28, 2.64, 41.81], [1.27, 13.6, 41.34], [2.78, 0.91, 39.81], [7.74, 3.25, 39.8], [1.27, 2.08, 38.29], [3.26, 13.04, 37.76], [7.27, 0.34, 37.76], [5.26, 2.08, 37.28], [6.77, 3.21, 35.75], [3.75, 0.94, 35.75], [5.26, 13.59, 34.23], [7.35, 1.42, 33.83], [3.32, 2.61, 33.62], [1.38, 13.68, 33.04], [3.01, 0.96, 31.57], [7.72, 3.12, 31.67], [1.42, 2.15, 30.21], [0.12, 0.09, 29.15], [3.69, 8.31, 53.59], [5.46, 11.06, 53.5], [6.86, 12.46, 52.07], [3.79, 10.24, 51.89], [5.35, 8.96, 50.49], [7.31, 10.8, 50.04], [3.37, 11.95, 49.77], [1.26, 9.0, 49.42], [2.78, 10.12, 47.91], [7.74, 12.47, 47.91], [1.27, 11.3, 46.39], [3.26, 8.43, 45.86], [7.27, 9.56, 45.86], [5.26, 11.3, 45.39], [6.77, 12.43, 43.86], [3.75, 10.16, 43.85], [5.26, 8.99, 42.34], [7.25, 10.73, 41.81], [3.28, 11.86, 41.81], [1.27, 8.99, 41.34], [2.78, 10.12, 39.81], [7.74, 12.47, 39.8], [1.27, 11.3, 38.29], [3.26, 8.43, 37.76], [7.27, 9.56, 37.76], [5.26, 11.3, 37.28], [6.77, 12.43, 35.75], [3.75, 10.16, 35.75], [5.27, 8.99, 34.23], [7.3, 10.79, 33.7], [3.28, 11.83, 33.65], [1.28, 8.99, 33.4], [2.98, 9.89, 31.87], [7.88, 12.44, 31.49], [1.83, 11.34, 30.36], [7.74, 9.72, 30.17]], "largest_force_eV_per_A": 0.06}, "notes_on_the_results": {"warnings": ["ZnSe's bare levels, and so the dipole, are those of its partly filled plane, and may be far from a real surface's. So may the line-up, where the crystals hardly bond.", "CdAs₂'s bare levels, and so the dipole, are those of its partly filled plane, and may be far from a real surface's. So may the line-up, where the crystals hardly bond.", "The comparison with measurements ranked the pairs of endings by their works of separation less the learned potential's costs of cutting their faces, and wasn't repeated with this ranking."], "why_null": "Values of bare_ionisation_energy_eV, bare_electron_affinity_eV, work_of_separation_J_per_m2, interface_dipole_eV and other_endings that aren't known to be sound are left out."}, "run_times": ["structure search with the learned potential PET-MAD and D3 (220 atoms): 585 s on 16 vCPUs (AMD EPYC).", "r²SCAN+rVV10 potentials and edges of a bulk crystal in our DFT code, 2 runs (2 to 6 atoms): 5 to 7 s each on 16 vCPUs (AMD EPYC, Intel Xeon).", "HSE06 band edges of a bulk crystal in our DFT code, 2 runs (2 to 6 atoms): 6 to 24 s each on 16 vCPUs (AMD EPYC).", "r²SCAN+rVV10 relaxation of a slab in our DFT code, 5 runs (108 to 220 atoms): 100 to 1,182 s each on 16 vCPUs (AMD EPYC, Intel Xeon).", "r²SCAN+rVV10 single point of a slab in our DFT code, 2 runs (220 atoms): 306 to 469 s each on 60 vCPUs (Intel Xeon).", "r²SCAN+rVV10 single point of a slab in our DFT code, 3 runs (108 to 112 atoms): 168 to 372 s each on 16 vCPUs (Intel Xeon).", "r²SCAN+rVV10 single points of two or three slabs that differ in their far faces, for the ranking, in our DFT code (56 to 64 atoms): 424 s on 16 vCPUs (Intel Xeon).", "HSE06 band edges of ZnSe, at listed points and over the zone, in our DFT code (2 atoms): 10 s on 16 vCPUs (Intel Xeon).", "HSE06 band edges of CdAs₂, at listed points and over the zone, in our DFT code (6 atoms): 24 s on 16 vCPUs (AMD EPYC)."]}